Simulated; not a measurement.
{"series": "Diffusion of S along interfaces of Ru (hcp)", "what_changes": "the liner or cap", "about": "These values are gathered from the members' own records, and the series may have further members that aren't given here. A pair of members is compared in the methods that have both. The methods disagree on it if two put it in opposite orders, each by more than any stated margin, and it's otherwise too close to tell if one is within that margin. Signs are counted likewise. A percentage is null where the mean size is within the margin. Agreement between methods doesn't show that they're right.", "quantities": [{"quantity": "activation energy in the easiest direction, in eV", "methods_and_checks": ["r²SCAN forms and saddles in the DFT code, from a learned potential's search, with the other methods as single points on those structures, scaled to their own lattices. They're at 0 K, with one defect in a small periodic cell. Each activation energy counts from the lowest state in its own cell, so an interface that binds the mover can have a higher one than the crystal and still carry more. H, B, C, N and O were made to travel only as interstitials. Guests weren't tried inside the liner or cap. This sort missed its lab check, of activation energies along wires' interfaces. Differences between liners or caps were off by 0.39 eV, or 128% of their measured size. Real liners and caps are often amorphous, and ours are crystals."], "members": [{"member": "coincidence interface of Ru(0001) with N-terminated TiN(111)", "r²SCAN": 2.42, "PBEsol": 2.89, "RPBE": 2.27}, {"member": "coincidence interface of Ru(0001) with O-terminated α-quartz SiO2(0001)", "note": "For S as an interstitial, or on a site beside an interstitial Ru atom, at the interface: in its lowest form the two sides have sheared by 0.4 Å, which one defect couldn't do to a wide interface, so its energy depends on the cell's coverage.", "r²SCAN": 2.17, "PBEsol": 2.21, "RPBE": 2.18}, {"member": "coincidence interface of Ru(0001) with Si-terminated 3C-SiC(111)", "r²SCAN": 2.17, "PBEsol": 2.07, "RPBE": 1.96}, {"member": "coincidence interface of Ru(0001) with Ta-terminated WC-type TaN(0001)", "r²SCAN": 3.17, "PBEsol": 3.41, "RPBE": 2.88}, {"member": "coincidence interface of Ru(0001) with Ti-terminated TiN(111)", "r²SCAN": 3.02, "PBEsol": 2.93, "RPBE": 2.64}, {"member": "coincidence interface of Ru(0001) with β-Si3N4(0001)", "r²SCAN": 2.96, "PBEsol": 3.2, "RPBE": 2.76}], "agreement": {"margin": 0.05, "all methods": {"on_each_member's_sign": {"agree": 6, "disagree": 0}, "on_each_pair's_order": {"agree": 12, "disagree": 1, "too_close_to_tell": 2}}, "PBEsol against r²SCAN": {"on_each_member's_sign": {"agree": 6, "disagree": 0}, "on_each_pair's_order": {"agree": 12, "disagree": 1, "too_close_to_tell": 2}, "mean_difference": 0.133, "mean_absolute_difference_as_percent_of_the_mean_size": 7.4, "mean_absolute_difference_in_changes_between_members_as_percent_of_their_mean_size": 49.9}, "RPBE against r²SCAN": {"on_each_member's_sign": {"agree": 6, "disagree": 0}, "on_each_pair's_order": {"agree": 13, "disagree": 1, "too_close_to_tell": 1}, "mean_difference": -0.203, "mean_absolute_difference_as_percent_of_the_mean_size": 7.8, "mean_absolute_difference_in_changes_between_members_as_percent_of_their_mean_size": 29.4}}}, {"quantity": "segregation energy of the lowest state, in eV (negative where it's bound)", "methods_and_checks": ["r²SCAN forms and saddles in the DFT code, from a learned potential's search, with the other methods as single points on those structures, scaled to their own lattices. They're at 0 K, with one defect in a small periodic cell. Each activation energy counts from the lowest state in its own cell, so an interface that binds the mover can have a higher one than the crystal and still carry more. H, B, C, N and O were made to travel only as interstitials. Guests weren't tried inside the liner or cap. This sort missed its lab check, of activation energies along wires' interfaces. Differences between liners or caps were off by 0.39 eV, or 128% of their measured size. Real liners and caps are often amorphous, and ours are crystals."], "members": [{"member": "coincidence interface of Ru(0001) with N-terminated TiN(111)", "r²SCAN": -1.88, "PBEsol": -1.71, "RPBE": -1.83}, {"member": "coincidence interface of Ru(0001) with O-terminated α-quartz SiO2(0001)", "note": "For S as an interstitial, or on a site beside an interstitial Ru atom, at the interface: in its lowest form the two sides have sheared by 0.4 Å, which one defect couldn't do to a wide interface, so its energy depends on the cell's coverage.", "r²SCAN": -2.7, "PBEsol": -2.62, "RPBE": -2.57}, {"member": "coincidence interface of Ru(0001) with Si-terminated 3C-SiC(111)", "r²SCAN": -1.42, "PBEsol": -1.16, "RPBE": -1.27}, {"member": "coincidence interface of Ru(0001) with Ta-terminated WC-type TaN(0001)", "r²SCAN": -1.83, "PBEsol": -1.83, "RPBE": -1.65}, {"member": "coincidence interface of Ru(0001) with Ti-terminated TiN(111)", "r²SCAN": -1.88, "PBEsol": -1.88, "RPBE": -1.72}, {"member": "coincidence interface of Ru(0001) with β-Si3N4(0001)", "r²SCAN": -2.61, "PBEsol": -2.59, "RPBE": -2.42}], "agreement": {"margin": 0.05, "all methods": {"on_each_member's_sign": {"agree": 6, "disagree": 0}, "on_each_pair's_order": {"agree": 11, "disagree": 2, "too_close_to_tell": 2}}, "PBEsol against r²SCAN": {"on_each_member's_sign": {"agree": 6, "disagree": 0}, "on_each_pair's_order": {"agree": 11, "disagree": 0, "too_close_to_tell": 4}, "mean_difference": 0.0883, "mean_absolute_difference_as_percent_of_the_mean_size": 4.3, "mean_absolute_difference_in_changes_between_members_as_percent_of_their_mean_size": 21.4}, "RPBE against r²SCAN": {"on_each_member's_sign": {"agree": 6, "disagree": 0}, "on_each_pair's_order": {"agree": 12, "disagree": 0, "too_close_to_tell": 3}, "mean_difference": 0.143, "mean_absolute_difference_as_percent_of_the_mean_size": 7.0, "mean_absolute_difference_in_changes_between_members_as_percent_of_their_mean_size": 9.8}}}, {"quantity": "activation energy in the easiest direction less the perfect crystal's, in eV", "methods_and_checks": ["r²SCAN forms and saddles in the DFT code, from a learned potential's search, with the other methods as single points on those structures, scaled to their own lattices. They're at 0 K, with one defect in a small periodic cell. Each activation energy counts from the lowest state in its own cell, so an interface that binds the mover can have a higher one than the crystal and still carry more. H, B, C, N and O were made to travel only as interstitials. Guests weren't tried inside the liner or cap. This sort missed its lab check, of activation energies along wires' interfaces. Differences between liners or caps were off by 0.39 eV, or 128% of their measured size. Real liners and caps are often amorphous, and ours are crystals."], "members": [{"member": "coincidence interface of Ru(0001) with N-terminated TiN(111)", "r²SCAN": -0.57, "PBEsol": -0.34, "RPBE": -0.49}, {"member": "coincidence interface of Ru(0001) with O-terminated α-quartz SiO2(0001)", "note": "For S as an interstitial, or on a site beside an interstitial Ru atom, at the interface: in its lowest form the two sides have sheared by 0.4 Å, which one defect couldn't do to a wide interface, so its energy depends on the cell's coverage.", "r²SCAN": -0.82, "PBEsol": -1.02, "RPBE": -0.58}, {"member": "coincidence interface of Ru(0001) with Si-terminated 3C-SiC(111)", "r²SCAN": -0.82, "PBEsol": -1.16, "RPBE": -0.8}, {"member": "coincidence interface of Ru(0001) with Ta-terminated WC-type TaN(0001)", "r²SCAN": 0.18, "PBEsol": 0.18, "RPBE": 0.12}, {"member": "coincidence interface of Ru(0001) with Ti-terminated TiN(111)", "r²SCAN": 0.03, "PBEsol": -0.3, "RPBE": -0.11}, {"member": "coincidence interface of Ru(0001) with β-Si3N4(0001)", "r²SCAN": -0.03, "PBEsol": -0.03, "RPBE": 0.0}], "agreement": {"margin": 0.05, "all methods": {"on_each_member's_sign": {"agree": 4, "disagree": 0, "too_close_to_tell": 2}, "on_each_pair's_order": {"agree": 12, "disagree": 1, "too_close_to_tell": 2}}, "PBEsol against r²SCAN": {"on_each_member's_sign": {"agree": 4, "disagree": 0, "too_close_to_tell": 2}, "on_each_pair's_order": {"agree": 12, "disagree": 1, "too_close_to_tell": 2}, "mean_difference": -0.107, "mean_absolute_difference_as_percent_of_the_mean_size": 44.9, "mean_absolute_difference_in_changes_between_members_as_percent_of_their_mean_size": 49.9}, "RPBE against r²SCAN": {"on_each_member's_sign": {"agree": 4, "disagree": 0, "too_close_to_tell": 2}, "on_each_pair's_order": {"agree": 13, "disagree": 1, "too_close_to_tell": 1}, "mean_difference": 0.0283, "mean_absolute_difference_as_percent_of_the_mean_size": 23.3, "mean_absolute_difference_in_changes_between_members_as_percent_of_their_mean_size": 28.8}}}, {"quantity": "activation energy of that mover's dilute flux in the easiest direction less the perfect crystal's, in eV (with the segregation energy counted)", "methods_and_checks": ["r²SCAN forms and saddles in the DFT code, from a learned potential's search, with the other methods as single points on those structures, scaled to their own lattices. They're at 0 K, with one defect in a small periodic cell. Each activation energy counts from the lowest state in its own cell, so an interface that binds the mover can have a higher one than the crystal and still carry more. H, B, C, N and O were made to travel only as interstitials. Guests weren't tried inside the liner or cap. This sort missed its lab check, of activation energies along wires' interfaces. Differences between liners or caps were off by 0.39 eV, or 128% of their measured size. Real liners and caps are often amorphous, and ours are crystals."], "members": [{"member": "coincidence interface of Ru(0001) with N-terminated TiN(111)", "r²SCAN": -2.45, "PBEsol": -2.05, "RPBE": -2.32}, {"member": "coincidence interface of Ru(0001) with O-terminated α-quartz SiO2(0001)", "note": "For S as an interstitial, or on a site beside an interstitial Ru atom, at the interface: in its lowest form the two sides have sheared by 0.4 Å, which one defect couldn't do to a wide interface, so its energy depends on the cell's coverage.", "r²SCAN": -3.52, "PBEsol": -3.64, "RPBE": -3.16}, {"member": "coincidence interface of Ru(0001) with Si-terminated 3C-SiC(111)", "r²SCAN": -2.25, "PBEsol": -2.32, "RPBE": -2.06}, {"member": "coincidence interface of Ru(0001) with Ta-terminated WC-type TaN(0001)", "r²SCAN": -1.65, "PBEsol": -1.65, "RPBE": -1.53}, {"member": "coincidence interface of Ru(0001) with Ti-terminated TiN(111)", "r²SCAN": -1.85, "PBEsol": -2.18, "RPBE": -1.83}, {"member": "coincidence interface of Ru(0001) with β-Si3N4(0001)", "r²SCAN": -2.64, "PBEsol": -2.62, "RPBE": -2.42}], "agreement": {"margin": 0.05, "all methods": {"on_each_member's_sign": {"agree": 6, "disagree": 0}, "on_each_pair's_order": {"agree": 13, "disagree": 2}}, "PBEsol against r²SCAN": {"on_each_member's_sign": {"agree": 6, "disagree": 0}, "on_each_pair's_order": {"agree": 13, "disagree": 2}, "mean_difference": -0.0167, "mean_absolute_difference_as_percent_of_the_mean_size": 6.5, "mean_absolute_difference_in_changes_between_members_as_percent_of_their_mean_size": 34.7}, "RPBE against r²SCAN": {"on_each_member's_sign": {"agree": 6, "disagree": 0}, "on_each_pair's_order": {"agree": 15, "disagree": 0}, "mean_difference": 0.173, "mean_absolute_difference_as_percent_of_the_mean_size": 7.2, "mean_absolute_difference_in_changes_between_members_as_percent_of_their_mean_size": 17.3}}}]}